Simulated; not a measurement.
{"material": "amorphous Al₅₅Si₄₅ oxide", "family": "silicate, aluminate and oxynitride glasses", "design": {"Al": 55, "Mg": 0, "Sr": 0, "La": 0, "Y": 0, "Sc": 0, "Ta": 0, "Ti": 0, "nitrogen": 0}, "nominal_atomic_percent": {"Al": 20.18, "Si": 16.51, "O": 63.3}, "method": "One small cell of this glass, which a learned potential quenched from the melt. r²SCAN in the DFT code relaxed the atoms without spin, in a cell whose volume the potential had set, and HSE06 was run on the result. A gap lies between a cell's highest filled and lowest empty levels at Γ, so tail and defect states count. The formation energy is from the elements' crystals and O₂ and N₂ molecules, with no correction. The quench is many orders of magnitude faster than any real melt's, and the glass has no hydrogen or pores, so a deposited film may be denser or lighter. This composition may crystallise or unmix when it is really melted.", "check_against_measurements": "None of these values has been checked against measurements.", "atoms_in_the_cell": {"Al": 16, "O": 50, "Si": 13}, "shows_crystalline_order": false, "formation_energy_ev_per_atom": -2.993, "r2scan_gap_ev": 4.427, "hse06_gap_ev": 5.529, "relaxation": {"converged": true, "steps": 4, "energy_change_ev": -0.087, "largest_force_left_ev_per_angstrom": 0.059}, "structure_from_the_learned_potential": {"cubic_cell_side_angstrom": 10.138, "positions_angstrom": {"Al": [[9.176, 8.41, 3.065], [6.24, 7.707, 8.373], [0.636, 2.51, 6.893], [7.436, 6.013, 4.305], [5.488, 5.482, 6.233], [2.133, 7.8, 2.111], [6.75, 0.146, 0.315], [6.962, 7.269, 0.909], [5.65, 0.464, 7.996], [3.987, 9.239, 4.366], [3.599, 7.963, 7.254], [1.716, 6.353, 9.382], [8.685, 5.467, 9.401], [0.32, 7.899, 7.824], [3.863, 2.38, 5.961], [2.148, 4.584, 3.731]], "O": [[5.562, 6.004, 4.464], [9.692, 9.265, 8.5], [4.801, 9.096, 7.9], [0.521, 1.316, 0.875], [0.852, 7.904, 3.526], [5.028, 2.478, 1.709], [3.651, 7.713, 3.17], [7.659, 2.716, 6.078], [5.755, 6.577, 1.972], [4.932, 6.678, 7.399], [10.112, 6.446, 8.842], [6.337, 8.643, 10.038], [7.472, 0.16, 5.396], [2.53, 2.673, 7.302], [2.844, 8.23, 5.569], [9.12, 4.774, 0.789], [8.458, 0.717, 0.196], [4.308, 3.342, 9.284], [5.401, 1.524, 6.588], [8.402, 7.632, 1.759], [9.842, 1.704, 8.117], [0.748, 1.542, 5.438], [2.501, 5.065, 8.536], [0.288, 7.723, 6.097], [7.241, 8.079, 6.961], [8.348, 4.975, 3.331], [5.474, 8.721, 5.106], [8.802, 2.593, 2.235], [4.391, 0.179, 3.028], [1.884, 1.202, 2.971], [7.94, 7.8, 4.417], [2.122, 7.718, 8.212], [2.77, 3.076, 4.61], [3.61, 5.111, 2.93], [2.08, 9.32, 1.348], [6.722, 0.546, 1.993], [9.295, 10.105, 2.728], [3.26, 0.748, 5.251], [2.015, 6.624, 0.894], [2.968, 1.509, 0.459], [5.948, 2.03, 4.156], [7.202, 6.491, 9.441], [8.078, 4.288, 8.27], [9.901, 3.973, 6.434], [4.452, 4.069, 6.706], [7.314, 5.232, 5.971], [0.716, 4.192, 2.836], [7.373, 0.441, 8.235], [1.874, 5.859, 4.902], [5.402, 1.08, 9.661]], "Si": [[4.617, 6.329, 3.063], [7.017, 8.723, 5.516], [8.326, 4.06, 6.719], [2.015, 1.566, 4.492], [1.911, 0.75, 1.416], [9.324, 4.183, 2.279], [9.244, 1.152, 1.658], [1.442, 7.381, 5.054], [6.721, 1.577, 5.515], [4.398, 2.172, 0.257], [3.404, 3.889, 8.058], [5.514, 1.272, 2.744], [8.949, 0.518, 8.682]]}}, "structure_relaxed_by_dft": {"cubic_cell_side_angstrom": 10.138, "positions_angstrom": {"Al": [[9.186, 8.433, 3.051], [6.259, 7.72, 8.389], [0.601, 2.494, 6.855], [7.421, 6.016, 4.28], [5.496, 5.486, 6.253], [2.126, 7.78, 2.097], [6.76, 0.149, 0.338], [6.988, 7.285, 0.923], [5.649, 0.471, 8.014], [3.986, 9.221, 4.357], [3.598, 7.966, 7.27], [1.697, 6.345, 9.403], [8.679, 5.464, 9.409], [0.323, 7.891, 7.832], [3.843, 2.37, 5.953], [2.165, 4.591, 3.708]], "O": [[5.544, 6.018, 4.497], [9.686, 9.253, 8.52], [4.807, 9.1, 7.907], [0.532, 1.326, 0.841], [0.858, 7.895, 3.528], [4.989, 2.476, 1.73], [3.644, 7.703, 3.166], [7.651, 2.71, 6.094], [5.814, 6.593, 2.036], [4.93, 6.68, 7.422], [10.106, 6.44, 8.841], [6.34, 8.652, 10.048], [7.487, 0.16, 5.417], [2.52, 2.663, 7.301], [2.847, 8.238, 5.582], [9.14, 4.797, 0.796], [8.455, 0.723, 0.195], [4.276, 3.352, 9.301], [5.386, 1.516, 6.593], [8.439, 7.663, 1.735], [9.8, 1.711, 8.083], [0.733, 1.546, 5.397], [2.466, 5.061, 8.517], [0.295, 7.698, 6.107], [7.247, 8.056, 6.955], [8.37, 4.993, 3.334], [5.48, 8.744, 5.097], [8.823, 2.605, 2.227], [4.379, 0.162, 3.02], [1.886, 1.228, 2.943], [7.935, 7.807, 4.405], [2.126, 7.717, 8.237], [2.77, 3.08, 4.61], [3.64, 5.095, 2.898], [2.05, 9.304, 1.344], [6.713, 0.547, 2.015], [9.333, 10.125, 2.72], [3.244, 0.759, 5.23], [1.997, 6.576, 0.917], [2.982, 1.459, 0.432], [5.931, 2.013, 4.168], [7.202, 6.496, 9.455], [8.08, 4.281, 8.269], [9.902, 3.978, 6.409], [4.441, 4.07, 6.715], [7.318, 5.235, 5.969], [0.729, 4.203, 2.829], [7.369, 0.41, 8.233], [1.911, 5.859, 4.893], [5.423, 1.109, 9.673]], "Si": [[4.621, 6.33, 3.073], [7.026, 8.722, 5.513], [8.33, 4.059, 6.723], [2.008, 1.58, 4.464], [1.911, 0.734, 1.398], [9.34, 4.194, 2.278], [9.268, 1.172, 1.643], [1.447, 7.372, 5.053], [6.719, 1.575, 5.522], [4.387, 2.173, 0.265], [3.374, 3.884, 8.061], [5.489, 1.27, 2.751], [8.947, 0.511, 8.679]]}}, "run_times": ["a learned potential's quench at 7 K/ps in LAMMPS, 4 melts to a run, 4 runs (398 to 403 atoms): 3,744 to 4,692 s each on 4 vCPUs (AMD EPYC).", "a learned potential's quench of 6 small cells in LAMMPS (79 atoms): 255 s on 4 vCPUs (AMD EPYC).", "r²SCAN relaxation, 6 runs (79 atoms): 12 to 84 s each on 16 vCPUs (AMD EPYC, Intel Xeon).", "r²SCAN single point, 6 runs (79 atoms): 5 to 10 s each on 16 vCPUs (AMD EPYC, Intel Xeon).", "HSE06 single point, 6 runs (79 atoms): 17 to 39 s each on 16 vCPUs (AMD EPYC, Intel Xeon)."]}